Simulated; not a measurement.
{"series": "Paramagnetic defects on a site of Mg in rock-salt MgO, at the charge +2", "what_changes": "what is there (a small v is a vacancy)", "about": "These values are gathered from the members' own records, and the series may have further members that aren't given here. A pair of members is compared in the methods that have both. The methods disagree on it if two put it in opposite orders, each by more than any stated margin, and it's otherwise too close to tell if one is within that margin. Signs are counted likewise. A percentage is null where the mean size is within the margin. Agreement between methods doesn't show that they're right.", "quantities": [{"quantity": "the principal hyperfine coupling of ²⁵Mg, for the shell and along the axis where it's largest in HSE06, in MHz", "methods_and_checks": ["These are calculated by DFT in VASP, in HSE06, a dielectric-dependent PBE0, r²SCAN and PBEsol, all at HSE06's static structure, with no spin–orbit coupling. Even in the hybrids, a small isotropic part can be off by tens of per cent or more for that reason, as each record's tests on radicals show. Each cell has one k-point. For the same spin density a coupling goes as 1/S. Against measured couplings, HSE06's median error in size was 7% for nuclei other than transition-metal guests' own, which passed our check, and 39% for those, which missed it: d³ and d⁵ ions were too small, and the d⁷ and d⁸ ions of Co, Ni and Cu too large."], "members": [{"member": "Ag_Mg, S = 1/2", "HSE06": -2.15, "DD-PBE0": -2.06, "r²SCAN": -2.48, "PBEsol": -2.76}, {"member": "Au_Mg, S = 1/2", "HSE06": -4.04, "DD-PBE0": -3.9, "r²SCAN": -4.39, "PBEsol": -4.72}, {"member": "Co_Mg, S = 1/2", "note": "In PBEsol its spin has another shape than in HSE06, and is probably another state's.", "HSE06": -1.1, "DD-PBE0": -1.18, "r²SCAN": -0.9, "PBEsol": -0.83}, {"member": "Cr_Mg, S = 1", "note": "a core term was replaced from the other methods", "HSE06": -1.19, "DD-PBE0": -1.12, "r²SCAN": -1.3, "PBEsol": -1.61}, {"member": "Fe_Mg, S = 2", "HSE06": -0.75, "DD-PBE0": -0.74, "r²SCAN": -0.74, "PBEsol": -0.8}, {"member": "Hg_Mg, S = 1", "HSE06": 0.66, "DD-PBE0": 0.67, "r²SCAN": 0.63, "PBEsol": 0.65}, {"member": "Mn_Mg, S = 3/2", "HSE06": -0.94, "DD-PBE0": -0.9, "r²SCAN": -0.97, "PBEsol": -1.14}, {"member": "Nb_Mg, S = 1/2", "note": "the PAW file's error in its metal's a is large", "HSE06": -1.21, "DD-PBE0": -1.03, "r²SCAN": -1.34, "PBEsol": -2.07}, {"member": "Os_Mg, S = 1", "note": "the PAW file's error in its metal's a is large", "HSE06": -1.36, "DD-PBE0": -1.24, "r²SCAN": -1.46, "PBEsol": -1.84}, {"member": "Re_Mg, S = 3/2", "HSE06": -0.83, "DD-PBE0": -0.76, "r²SCAN": -0.89, "PBEsol": -1.15}, {"member": "Rh_Mg, S = 1/2", "HSE06": -2.29, "DD-PBE0": -2.18, "r²SCAN": -2.3, "PBEsol": -2.68}, {"member": "Tc_Mg, S = 3/2", "HSE06": -0.89, "DD-PBE0": -0.82, "r²SCAN": -0.95, "PBEsol": -1.18}, {"member": "V_Mg, S = 1/2", "HSE06": -1.87, "DD-PBE0": -1.7, "r²SCAN": -2.06, "PBEsol": -2.7}, {"member": "v_Mg, S = 2", "note": "another state is close", "HSE06": 1.65, "DD-PBE0": 1.59, "r²SCAN": 1.31, "PBEsol": 0.86}], "agreement": {"margin": 1.0, "all methods": {"on_each_member's_sign": {"agree": 7, "disagree": 0, "too_close_to_tell": 7}, "on_each_pair's_order": {"agree": 43, "disagree": 0, "too_close_to_tell": 48}}, "DD-PBE0 against HSE06": {"on_each_member's_sign": {"agree": 9, "disagree": 0, "too_close_to_tell": 5}, "on_each_pair's_order": {"agree": 45, "disagree": 0, "too_close_to_tell": 46}, "mean_difference": 0.0671, "mean_absolute_difference_as_percent_of_the_mean_size": 5.8, "mean_absolute_difference_in_changes_between_members_as_percent_of_their_mean_size": 6.4}, "r²SCAN against HSE06": {"on_each_member's_sign": {"agree": 8, "disagree": 0, "too_close_to_tell": 6}, "on_each_pair's_order": {"agree": 47, "disagree": 0, "too_close_to_tell": 44}, "mean_difference": -0.109, "mean_absolute_difference_as_percent_of_the_mean_size": 9.3, "mean_absolute_difference_in_changes_between_members_as_percent_of_their_mean_size": 12.1}, "PBEsol against HSE06": {"on_each_member's_sign": {"agree": 7, "disagree": 0, "too_close_to_tell": 7}, "on_each_pair's_order": {"agree": 48, "disagree": 0, "too_close_to_tell": 43}, "mean_difference": -0.404, "mean_absolute_difference_as_percent_of_the_mean_size": 29.6, "mean_absolute_difference_in_changes_between_members_as_percent_of_their_mean_size": 27.7}}}, {"quantity": "the principal hyperfine coupling of ¹⁷O, for the shell and along the axis where it's largest in HSE06, in MHz", "methods_and_checks": ["These are calculated by DFT in VASP, in HSE06, a dielectric-dependent PBE0, r²SCAN and PBEsol, all at HSE06's static structure, with no spin–orbit coupling. Even in the hybrids, a small isotropic part can be off by tens of per cent or more for that reason, as each record's tests on radicals show. Each cell has one k-point. For the same spin density a coupling goes as 1/S. Against measured couplings, HSE06's median error in size was 7% for nuclei other than transition-metal guests' own, which passed our check, and 39% for those, which missed it: d³ and d⁵ ions were too small, and the d⁷ and d⁸ ions of Co, Ni and Cu too large."], "members": [{"member": "Ag_Mg, S = 1/2", "HSE06": -136.0, "DD-PBE0": -143.0, "r²SCAN": -142.0, "PBEsol": -114.0}, {"member": "Au_Mg, S = 1/2", "HSE06": -157.0, "DD-PBE0": -163.0, "r²SCAN": -165.0, "PBEsol": -137.0}, {"member": "Co_Mg, S = 1/2", "note": "In PBEsol its spin has another shape than in HSE06, and is probably another state's.", "HSE06": -17.1, "DD-PBE0": -18.4, "r²SCAN": -15.2, "PBEsol": -3.45}, {"member": "Cr_Mg, S = 1", "note": "a core term was replaced from the other methods", "HSE06": -6.9, "DD-PBE0": -6.62, "r²SCAN": -7.9, "PBEsol": -7.02}, {"member": "Fe_Mg, S = 2", "HSE06": -23.3, "DD-PBE0": -23.7, "r²SCAN": -25.7, "PBEsol": -21.8}, {"member": "Hg_Mg, S = 1", "HSE06": -60.8, "DD-PBE0": -64.2, "r²SCAN": -63.9, "PBEsol": -49.7}, {"member": "Mn_Mg, S = 3/2", "HSE06": 6.66, "DD-PBE0": 7.42, "r²SCAN": 3.99, "PBEsol": 5.4}, {"member": "Nb_Mg, S = 1/2", "note": "the PAW file's error in its metal's a is large", "HSE06": -17.1, "DD-PBE0": -17.5, "r²SCAN": -22.3, "PBEsol": -15.4}, {"member": "Os_Mg, S = 1", "note": "the PAW file's error in its metal's a is large", "HSE06": -11.2, "DD-PBE0": -11.9, "r²SCAN": -16.3, "PBEsol": -8.15}, {"member": "Re_Mg, S = 3/2", "HSE06": -5.25, "DD-PBE0": -5.58, "r²SCAN": -8.96, "PBEsol": -3.85}, {"member": "Rh_Mg, S = 1/2", "HSE06": -30.0, "DD-PBE0": -29.6, "r²SCAN": -35.2, "PBEsol": -29.2}, {"member": "Tc_Mg, S = 3/2", "HSE06": -4.73, "DD-PBE0": -4.94, "r²SCAN": -7.51, "PBEsol": -3.57}, {"member": "V_Mg, S = 1/2", "HSE06": -10.2, "DD-PBE0": -10.1, "r²SCAN": -13.3, "PBEsol": -10.1}, {"member": "v_Mg, S = 2", "note": "another state is close", "HSE06": -67.4, "DD-PBE0": -73.3, "r²SCAN": -64.1, "PBEsol": -36.9}], "agreement": {"margin": 1.0, "all methods": {"on_each_member's_sign": {"agree": 14, "disagree": 0}, "on_each_pair's_order": {"agree": 80, "disagree": 6, "too_close_to_tell": 5}}, "DD-PBE0 against HSE06": {"on_each_member's_sign": {"agree": 14, "disagree": 0}, "on_each_pair's_order": {"agree": 88, "disagree": 0, "too_close_to_tell": 3}, "mean_difference": -1.72, "mean_absolute_difference_as_percent_of_the_mean_size": 4.9, "mean_absolute_difference_in_changes_between_members_as_percent_of_their_mean_size": 5.6}, "r²SCAN against HSE06": {"on_each_member's_sign": {"agree": 14, "disagree": 0}, "on_each_pair's_order": {"agree": 84, "disagree": 2, "too_close_to_tell": 5}, "mean_difference": -3.08, "mean_absolute_difference_as_percent_of_the_mean_size": 9.7, "mean_absolute_difference_in_changes_between_members_as_percent_of_their_mean_size": 6.6}, "PBEsol against HSE06": {"on_each_member's_sign": {"agree": 14, "disagree": 0}, "on_each_pair's_order": {"agree": 82, "disagree": 4, "too_close_to_tell": 5}, "mean_difference": 7.54, "mean_absolute_difference_as_percent_of_the_mean_size": 19.6, "mean_absolute_difference_in_changes_between_members_as_percent_of_their_mean_size": 21.1}}}]}